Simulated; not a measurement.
{"material": "P-6m2 WN(0001) on P6₃mc MgTe(11-20)", "family": "metals on semiconductors and insulators", "design": {"substrate": "MgTe", "film": "WN", "fit": 1}, "method": "One abrupt interface between two stoichiometric slabs in vacuum, at 0 K, with the film strained to the substrate. Indices are on the axes of each space group's standard setting. Each crystal was relaxed beforehand in r²SCAN+rVV10 in VASP. The learned potential PET-MAD ranked its faces and endings, and with D3 chose the arrangement, and but for magnetic metals and some other magnets set the film's thinning and inner displacements and each slab's far face, which DFT holds as they are. r²SCAN+rVV10 in our DFT code (PAW, 480 eV, dipole correction) relaxed up to 6 Å on each side of the interface, and the same atoms of each slab alone, for up to three pairs of endings. The values are those of the pair with the highest work of separation less the cost of its two cuts, which is the potential's less what the bare slabs gain in DFT. Band edges are those of the unstrained bulk crystals in HSE06, plus any spin–orbit shift from r²SCAN in VASP, lined up by the atoms' potentials in each slab's middle, and followed to the interface along any field there.", "check_against_measurements": {"summary": "The barriers were compared with published measurements on 249 pairs, whatever face was measured and with a pair's two barriers related by its measured gap, and were 0.45 eV off for electrons and 0.53 for holes (root mean square), with the largest misses on wide gaps. Their differences between two substrates under one metal beat predicting none, though for electrons only narrowly without the gaps of over 5 eV, but those between two metals on one substrate didn't: they were 0.44 eV off against 0.38, though 70% of those measured at 0.2 eV or more had the right sign. The works were compared with those of 62 pairs, mostly from liquid drops on ceramics or glass and then raised by 28% (the median by which the solid metals' calculated surface energies exceed their liquids' measured surface tensions), and were 0.76 J/m² too high on average, most of all on nitrides, SiC and diamond, and their differences were worse than predicting none (1.04 against 0.54 J/m²). The dipole is unchecked. Where two metals' barriers were calculated to differ by 0.65 eV or more, the measured difference was typically a third of that, so a ranking of metals is the calculation's, and may not hold in real contacts. The 25 electron barriers that were calculated at 0.6 eV or less, with 1.5 eV or more for holes, were 0.5 eV too low on average. About a fifth of the library was added after this comparison: most of its magnets, ordered alloys and semimetals, every crystal of over 24 atoms, and those with Pr, Nd or a noble gas. Eleven electron barriers with those metals, seven of them Cr's, were then 0.77 eV off, or 0.43 without Cr on BN, which was 2.2 eV too low. Three more were stopped unfinished.", "properties": {"electron barrier": {"bar": "missed, with an error in a change of substrate of 0.63 eV, against a bar of 0.40 and 1.31 for predicting no change", "least_change_taken_as_resolved": "0.65 eV"}, "hole barrier": {"bar": "missed, with an error in a change of substrate of 0.80 eV, against a bar of 0.40 and 1.71 for predicting no change", "least_change_taken_as_resolved": "0.8 eV"}}, "failed": {"a barrier's change between two metals on one substrate": "an error of 0.44 eV, against a bar of 0.40 and 0.38 for predicting no change", "work of separation": "an error in a change of 1.04 J/m², against a bar of 0.45 and 0.54 for predicting no change"}}, "known_limit": "Against measurements of liquid metals on crystals with a gap, this method's works of separation did worse than predicting no change. They are those of ideal, clean faces, and can be many times the measured ones, above all on diamond, SiC and nitrides.", "warnings": ["Nothing tests how far the two crystals would react in time, or whether this interface could be grown. Other faces, endings or oxygen contents can give very different values."], "substrate": {"formula": "MgTe", "space_group": "P6_3mc", "lattice_lengths_A": [4.554, 4.554, 7.436], "face": "(11-20)", "cells_in_the_ending": 1, "outer_planes_before_relaxing": "Mg₂Te₂, Mg₂Te₂ at 2.3 Å", "on_the_relaxed_bare_face": "each element's outermost atom lies at a depth of 0.0 Å for Te and 0.7 Å for Mg", "hse06_gap_eV": 3.11, "r2scan_rvv10_gap_without_spin_orbit_coupling_eV": 3.15, "spin_orbit_coupling_included": true, "bare_ionisation_energy_eV": 6.21, "bare_electron_affinity_eV": 3.1}, "film": {"formula": "WN", "space_group": "P-6m2", "lattice_lengths_A": [2.845, 2.845, 2.888], "face": "(0001)", "cells_in_the_ending": 1, "outer_planes_before_relaxing": "W, N at 1.4 Å, W at 2.9 Å", "on_the_relaxed_bare_face": "each element's outermost atom lies at a depth of 0.0 Å for W and 1.4 Å for N", "note": "The lattice lengths are the unstrained crystal's, and the bare levels the strained film's.", "bare_work_function_eV": 5.34}, "fit": "17 cells of WN(0001) on 2 of MgTe(11-20), with [41-50] along [0001], in 117.3 Å² and 200 atoms; the film is strained by +1.0% and −2.5% in the plane and +0.7% along its normal", "values": {"electron_barrier_eV": 0.76, "hole_barrier_eV": 2.35, "work_of_separation_J_per_m2": 1.8, "shortest_distance_across_A": 2.73, "interface_dipole_eV": 1.48}, "standard_errors": {}, "definitions": {"electron_barrier_eV": "The substrate's conduction edge less the Fermi level.", "hole_barrier_eV": "The Fermi level less the substrate's valence edge.", "work_of_separation_J_per_m2": "The energy to part the interface into two relaxed slabs, with the film still strained.", "shortest_distance_across_A": "The shortest distance between an atom of the substrate and one of the film.", "interface_dipole_eV": "How far joining raises the film's levels against the substrate's, from where a common vacuum level puts them."}, "search": ["the learned potential PET-MAD, with D3's dispersion, relaxed 32 placings of 2 pairs of endings, and has a work of separation of 1.57 J/m² for this one", "MgTe ends, before relaxing and in one cell of its face, in Mg₂Te₂, Mg₂Te₂ at 2.3 Å", "WN ends, before relaxing and in one cell of its face, in W, N at 1.4 Å, W at 2.9 Å"], "other_endings": ["in the same DFT with WN ending in N, W at 1.4 Å, N at 2.9 Å, which ranks 0.21 J/m² behind: electron barrier 2.03 eV, hole barrier 1.08 eV, dipole +2.04 eV and work of separation 1.59 J/m², with a bare work function of 7.17 eV for WN and N–Mg nearest across (its joined cell's furthest atom, of Mg, moved 1.41 Å; less sure, for a rearranged joined cell)"], "bonding": "shortest distance across 2.73 Å (W–Mg, the film's atom first); contacts within 1.17 times their covalent radii and 0.7 Å of both atoms' shortest: W–Mg 10.2 per nm² at 2.73–3.01 Å, W–Te 10.2 per nm² at 2.77–2.89 Å", "structure": {"cell_A": [[7.436, 0.0, 0.0], [0.0, 15.777, 0.0], [0.0, 0.0, 43.2]], "symbols": "Mg Mg Te Te Mg Mg Te Te Mg Mg Te Te Mg Mg Te Te Mg Mg Te Te Mg Mg Te Te Mg Mg Te Te Mg Mg Te Te Mg Mg Te Te Mg Mg Te Te Mg Mg Te Te Mg Mg Te Te Mg Mg Te Te Mg Mg Te Te Mg Mg Te Te Mg Mg Te Te N W N W N W N W N W N W N W N W N W N W N W N W N W N W N W N W N W N W N W N W N W N W N W N W N W N W N W N W N W N W N W N W N W N W N W N W N W N W N W N W N W N W N W N W N W N W N W N W N W N W N W N W N W N W N W N W N W N W N W N W N W N W N W N W N W N W N W N W", "substrate_atoms": 64, "positions_from_the_learned_potential_A": [[7.11, 0.87, 8.17], [3.4, 7.03, 8.17], [4.57, 1.47, 7.45], [0.86, 6.43, 7.45], [0.06, 5.28, 9.83], [3.77, 2.61, 9.84], [4.67, 5.27, 9.9], [0.95, 2.62, 9.91], [0.02, 1.31, 12.18], [3.74, 6.57, 12.18], [4.66, 1.31, 12.18], [0.95, 6.57, 12.18], [0.02, 5.26, 14.46], [3.74, 2.63, 14.46], [4.66, 5.26, 14.46], [0.95, 2.63, 14.46], [0.02, 1.31, 16.74], [3.74, 6.57, 16.74], [4.66, 1.31, 16.74], [0.95, 6.57, 16.74], [7.35, 5.34, 18.97], [3.65, 2.64, 18.93], [4.58, 5.25, 19.07], [0.88, 2.73, 19.0], [7.34, 1.31, 21.12], [3.6, 6.54, 21.32], [4.58, 1.24, 21.16], [0.82, 6.57, 21.3], [7.05, 5.61, 23.62], [3.53, 1.81, 23.64], [3.86, 4.83, 23.66], [0.33, 2.55, 23.71], [7.11, 8.76, 8.17], [3.4, 14.91, 8.17], [4.57, 9.36, 7.45], [0.86, 14.32, 7.45], [0.06, 13.17, 9.83], [3.77, 10.5, 9.84], [4.67, 13.16, 9.9], [0.95, 10.51, 9.91], [0.02, 9.2, 12.18], [3.74, 14.46, 12.18], [4.66, 9.2, 12.18], [0.95, 14.46, 12.18], [0.02, 13.15, 14.46], [3.74, 10.52, 14.46], [4.66, 13.15, 14.46], [0.95, 10.52, 14.46], [0.02, 9.2, 16.74], [3.74, 14.46, 16.74], [4.66, 9.2, 16.74], [0.95, 14.46, 16.74], [0.03, 13.06, 18.93], [3.73, 10.49, 18.98], [4.7, 13.08, 19.0], [0.96, 10.46, 19.11], [0.13, 9.26, 21.49], [3.83, 14.36, 21.27], [4.78, 9.07, 21.15], [1.06, 14.56, 21.07], [0.56, 13.87, 23.63], [4.56, 10.14, 23.63], [5.1, 13.14, 23.61], [1.54, 10.89, 23.68], [7.27, 15.61, 35.75], [1.43, 15.27, 34.61], [7.26, 15.56, 33.08], [1.42, 15.23, 31.7], [7.27, 15.55, 30.26], [1.42, 15.24, 28.79], [7.22, 15.55, 27.39], [1.46, 15.23, 26.0], [5.08, 1.68, 35.75], [6.68, 1.35, 34.61], [5.07, 1.64, 33.08], [6.67, 1.31, 31.7], [5.07, 1.63, 30.26], [6.67, 1.32, 28.82], [5.09, 1.67, 27.41], [6.65, 1.31, 25.93], [2.46, 0.76, 35.75], [4.05, 0.42, 34.61], [2.45, 0.71, 33.08], [4.05, 0.38, 31.7], [2.45, 0.7, 30.26], [4.06, 0.4, 28.8], [2.45, 0.74, 27.45], [4.05, 0.37, 26.02], [5.52, 4.47, 35.75], [7.11, 4.13, 34.61], [5.51, 4.42, 33.08], [7.11, 4.09, 31.7], [5.52, 4.42, 30.26], [7.12, 4.1, 28.83], [5.54, 4.44, 27.41], [7.16, 4.07, 25.98], [2.89, 3.54, 35.75], [4.49, 3.2, 34.61], [2.89, 3.49, 33.08], [4.49, 3.17, 31.7], [2.89, 3.49, 30.27], [4.5, 3.19, 28.82], [2.9, 3.49, 27.41], [4.48, 3.21, 25.94], [0.27, 2.61, 35.75], [1.87, 2.27, 34.61], [0.26, 2.57, 33.08], [1.86, 2.24, 31.7], [0.26, 2.56, 30.27], [1.87, 2.26, 28.83], [0.27, 2.55, 27.44], [1.86, 2.22, 25.98], [5.96, 7.25, 35.75], [0.12, 6.92, 34.61], [5.95, 7.21, 33.08], [0.11, 6.88, 31.7], [5.96, 7.21, 30.26], [0.12, 6.89, 28.81], [5.94, 7.19, 27.45], [0.15, 6.9, 26.03], [3.33, 6.32, 35.75], [4.93, 5.99, 34.61], [3.32, 6.28, 33.08], [4.92, 5.95, 31.7], [3.33, 6.28, 30.25], [4.93, 5.96, 28.83], [3.35, 6.27, 27.4], [4.98, 5.96, 25.93], [0.71, 5.4, 35.75], [2.3, 5.06, 34.61], [0.7, 5.35, 33.08], [2.3, 5.02, 31.7], [0.7, 5.35, 30.26], [2.32, 5.03, 28.82], [0.74, 5.33, 27.43], [2.32, 5.09, 25.94], [6.39, 10.04, 35.75], [0.55, 9.7, 34.61], [6.39, 9.99, 33.08], [0.55, 9.66, 31.7], [6.38, 9.99, 30.26], [0.54, 9.69, 28.84], [6.39, 10.03, 27.42], [0.52, 9.65, 25.97], [3.77, 9.11, 35.75], [5.36, 8.77, 34.61], [3.76, 9.06, 33.08], [5.36, 8.73, 31.7], [3.76, 9.05, 30.26], [5.37, 8.76, 28.8], [3.75, 9.09, 27.45], [5.34, 8.71, 26.01], [1.15, 8.18, 35.75], [2.74, 7.84, 34.61], [1.14, 8.13, 33.08], [2.74, 7.81, 31.7], [1.14, 8.13, 30.26], [2.74, 7.82, 28.8], [1.13, 8.17, 27.45], [2.76, 7.82, 25.99], [6.83, 12.82, 35.75], [0.99, 12.48, 34.61], [6.82, 12.77, 33.08], [0.99, 12.45, 31.7], [6.82, 12.77, 30.26], [0.98, 12.47, 28.83], [6.83, 12.79, 27.39], [1.0, 12.4, 25.97], [4.21, 11.89, 35.75], [5.8, 11.56, 34.61], [4.2, 11.85, 33.08], [5.8, 11.52, 31.7], [4.2, 11.85, 30.27], [5.8, 11.55, 28.81], [4.2, 11.84, 27.4], [5.76, 11.53, 25.93], [1.58, 10.96, 35.75], [3.18, 10.63, 34.61], [1.57, 10.92, 33.08], [3.17, 10.59, 31.7], [1.57, 10.92, 30.27], [3.18, 10.62, 28.84], [1.56, 10.92, 27.46], [3.12, 10.56, 25.99], [4.64, 14.68, 35.75], [6.24, 14.34, 34.61], [4.64, 14.63, 33.08], [6.24, 14.3, 31.7], [4.64, 14.63, 30.26], [6.24, 14.32, 28.82], [4.65, 14.61, 27.41], [6.24, 14.3, 25.91], [2.02, 13.75, 35.75], [3.62, 13.41, 34.61], [2.01, 13.7, 33.08], [3.61, 13.37, 31.7], [2.01, 13.71, 30.26], [3.62, 13.38, 28.82], [2.02, 13.69, 27.41], [3.62, 13.4, 25.95]], "relaxed_positions_A": [[7.11, 0.87, 8.17], [3.4, 7.03, 8.17], [4.57, 1.47, 7.45], [0.86, 6.43, 7.45], [0.06, 5.28, 9.83], [3.77, 2.61, 9.84], [4.67, 5.27, 9.9], [0.95, 2.62, 9.91], [0.02, 1.31, 12.18], [3.74, 6.57, 12.18], [4.66, 1.31, 12.18], [0.95, 6.57, 12.18], [0.02, 5.26, 14.46], [3.74, 2.63, 14.46], [4.66, 5.26, 14.46], [0.95, 2.63, 14.46], [0.02, 1.31, 16.74], [3.74, 6.57, 16.74], [4.66, 1.31, 16.74], [0.95, 6.57, 16.74], [7.42, 5.3, 19.0], [3.68, 2.63, 18.97], [4.65, 5.24, 19.04], [0.91, 2.69, 19.0], [7.36, 1.27, 21.16], [3.82, 6.52, 21.38], [4.6, 1.22, 21.16], [1.04, 6.66, 21.18], [8.0, 5.66, 23.67], [3.51, 1.67, 23.67], [3.83, 4.76, 23.69], [0.3, 2.53, 23.68], [7.11, 8.76, 8.17], [3.4, 14.91, 8.17], [4.57, 9.36, 7.45], [0.86, 14.32, 7.45], [0.06, 13.17, 9.83], [3.77, 10.5, 9.84], [4.67, 13.16, 9.9], [0.95, 10.51, 9.91], [0.02, 9.2, 12.18], [3.74, 14.46, 12.18], [4.66, 9.2, 12.18], [0.95, 14.46, 12.18], [0.02, 13.15, 14.46], [3.74, 10.52, 14.46], [4.66, 13.15, 14.46], [0.95, 10.52, 14.46], [0.02, 9.2, 16.74], [3.74, 14.46, 16.74], [4.66, 9.2, 16.74], [0.95, 14.46, 16.74], [0.06, 13.02, 18.95], [3.74, 10.49, 19.02], [4.71, 13.08, 18.98], [0.97, 10.42, 19.12], [0.21, 9.26, 21.64], [3.86, 14.35, 21.29], [4.89, 9.07, 21.13], [1.08, 14.54, 21.04], [0.6, 14.04, 23.66], [4.54, 9.96, 23.67], [5.07, 13.11, 23.64], [1.53, 10.95, 23.66], [7.24, 15.63, 35.8], [1.39, 15.29, 34.66], [7.23, 15.58, 33.12], [1.39, 15.26, 31.75], [7.23, 15.58, 30.29], [1.37, 15.27, 28.82], [7.17, 15.61, 27.4], [1.39, 15.25, 26.03], [5.05, 1.71, 35.8], [6.64, 1.37, 34.66], [5.04, 1.66, 33.12], [6.64, 1.33, 31.75], [5.03, 1.65, 30.29], [6.63, 1.35, 28.84], [5.06, 1.71, 27.4], [6.62, 1.35, 25.92], [2.42, 0.78, 35.8], [4.02, 0.44, 34.66], [2.41, 0.73, 33.12], [4.01, 0.41, 31.75], [2.42, 0.73, 30.28], [4.03, 0.41, 28.82], [2.39, 0.8, 27.46], [4.0, 0.39, 26.06], [5.49, 4.49, 35.8], [7.08, 4.16, 34.66], [5.48, 4.45, 33.12], [7.08, 4.12, 31.75], [5.48, 4.44, 30.31], [7.08, 4.13, 28.85], [5.49, 4.48, 27.4], [7.12, 4.09, 25.96], [2.86, 3.57, 35.8], [4.46, 3.23, 34.66], [2.85, 3.52, 33.12], [4.45, 3.19, 31.75], [2.86, 3.52, 30.31], [4.47, 3.21, 28.85], [2.87, 3.53, 27.43], [4.44, 3.21, 25.97], [0.24, 2.64, 35.8], [1.83, 2.3, 34.66], [0.23, 2.59, 33.12], [1.83, 2.26, 31.75], [0.22, 2.59, 30.31], [1.83, 2.3, 28.87], [0.22, 2.59, 27.45], [1.81, 2.24, 25.99], [5.92, 7.28, 35.8], [0.08, 6.94, 34.66], [5.91, 7.23, 33.12], [0.08, 6.9, 31.75], [5.92, 7.24, 30.29], [0.09, 6.9, 28.84], [5.9, 7.22, 27.48], [0.08, 6.93, 26.04], [3.3, 6.35, 35.8], [4.89, 6.01, 34.66], [3.29, 6.3, 33.12], [4.89, 5.98, 31.75], [3.28, 6.31, 30.3], [4.89, 5.97, 28.86], [3.31, 6.3, 27.43], [4.92, 5.98, 25.93], [0.67, 5.42, 35.8], [2.27, 5.08, 34.66], [0.67, 5.37, 33.12], [2.26, 5.05, 31.75], [0.66, 5.38, 30.3], [2.28, 5.05, 28.86], [0.69, 5.36, 27.43], [2.29, 5.07, 25.98], [6.36, 10.06, 35.8], [0.52, 9.72, 34.66], [6.35, 10.01, 33.12], [0.51, 9.69, 31.75], [6.34, 10.02, 30.29], [0.5, 9.72, 28.86], [6.36, 10.06, 27.42], [0.48, 9.67, 25.93], [3.74, 9.13, 35.8], [5.33, 8.8, 34.66], [3.73, 9.09, 33.12], [5.33, 8.76, 31.75], [3.73, 9.09, 30.29], [5.32, 8.78, 28.83], [3.7, 9.12, 27.44], [5.3, 8.73, 26.02], [1.11, 8.21, 35.8], [2.71, 7.87, 34.66], [1.1, 8.16, 33.12], [2.7, 7.83, 31.75], [1.1, 8.15, 30.3], [2.7, 7.85, 28.85], [1.09, 8.21, 27.47], [2.7, 7.82, 26.02], [6.8, 12.85, 35.8], [0.96, 12.51, 34.66], [6.79, 12.8, 33.12], [0.95, 12.47, 31.75], [6.78, 12.8, 30.32], [0.94, 12.49, 28.86], [6.78, 12.82, 27.4], [0.96, 12.43, 25.98], [4.17, 11.92, 35.8], [5.77, 11.58, 34.66], [4.16, 11.87, 33.12], [5.76, 11.54, 31.75], [4.16, 11.87, 30.31], [5.77, 11.58, 28.84], [4.16, 11.88, 27.41], [5.71, 11.52, 25.96], [1.55, 10.99, 35.8], [3.14, 10.65, 34.66], [1.54, 10.94, 33.12], [3.14, 10.62, 31.75], [1.54, 10.95, 30.31], [3.14, 10.64, 28.86], [1.52, 10.95, 27.47], [3.07, 10.59, 26.0], [4.61, 14.7, 35.8], [6.21, 14.36, 34.66], [4.6, 14.66, 33.12], [6.2, 14.33, 31.75], [4.59, 14.66, 30.29], [6.21, 14.33, 28.85], [4.62, 14.6, 27.44], [6.19, 14.32, 25.92], [1.99, 13.77, 35.8], [3.58, 13.44, 34.66], [1.98, 13.73, 33.12], [3.58, 13.4, 31.75], [1.96, 13.74, 30.3], [3.58, 13.39, 28.85], [1.99, 13.71, 27.43], [3.58, 13.41, 25.96]], "largest_force_eV_per_A": 0.029}, "run_times": ["structure search with the learned potential PET-MAD and D3 (200 atoms): 448 s on 16 vCPUs (AMD EPYC).", "r²SCAN+rVV10 potentials and edges of a bulk crystal in our DFT code (4 atoms): 13 s on 16 vCPUs (AMD EPYC).", "HSE06 band edges of a bulk crystal in our DFT code (4 atoms): 11 s on 16 vCPUs (AMD EPYC).", "r²SCAN+rVV10 relaxation of a slab in our DFT code, 5 runs (64 to 200 atoms): 29 to 1,470 s each on 16 vCPUs (AMD EPYC, Intel Xeon).", "r²SCAN+rVV10 single point of a slab in our DFT code, 5 runs (64 to 200 atoms): 39 to 412 s each on 16 vCPUs (AMD EPYC)."]}